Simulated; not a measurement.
{"step": "P2* → 2 P*", "face": "Rh(211)", "method": "r²SCAN+rVV10 single points in two plane-wave PAW programs, our DFT code and VASP 6.6.1 (at 600 eV, mostly on its GW or hard potentials, with real-space projectors and from a rough start in RPBE), on a saddle and the minima on its two sides, as rev-vdW-DF2 made them from a learned potential's path. They share the slab of 72 atoms, the k-mesh and the smearing. Both values are without spin, so that they can be compared. rev-vdW-DF2 found no moment at the saddle, though r²SCAN may have a lower, magnetic state. The minima needn't be the lowest states of the reactants and products, and a star marks what is adsorbed. This tests the programs, and says nothing of the functional's own error.", "bonded": {"before": "P to 5 Rh (×2)", "top": "P to 5 Rh (×2)", "after": "P to 5 Rh; P to 3 Rh"}, "top_above_the_minimum_before_it_eV": {"our DFT code": 0.537, "VASP": 0.535, "difference": "0.002 eV, 0.4% of their mean size"}, "top_above_the_minimum_after_it_eV": {"our DFT code": 0.351, "VASP": 0.351, "difference": "0.000 eV, 0.0% of their mean size"}, "run_times": ["r²SCAN+rVV10 single point on a slab in our DFT code, with a search for lower electronic states, 3 runs (74 atoms): 137 to 492 s each on 16 vCPUs (AMD EPYC, Intel Xeon)."]}